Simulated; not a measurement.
{"formula": "KBeInF6", "space_group": "P2_1/m", "property": "effective masses", "method": {"name": "r²SCAN without spin–orbit coupling or phonons, as the bare bands' conductivity masses, averaged over each edge's carriers at 300 K", "program": "The DFT code and BoltzTraP2 26.3.1", "known_error": "We have no test on bands as narrow as its holes', whose masses depend strongly on the functional, and whose real carriers often hop as small polarons, while in our tests the electrons' masses of 12 semiconductors were 8% off HSE06's."}, "notes": ["A carrier's mass is the harmonic mean over directions.", "The distance to the next band is the least at one k-point, among the states within 0.1 eV of the edge.", "Coordinates of k are in the reciprocal axes of the conventional cell.", "The remaining notes are on the crystal's structure and ground state.", "The gap of a halide in r²SCAN is typically 25 to 35% too narrow, by our tests."], "structure": {"cell": {"a": 6.401, "b": 5.564, "c": 6.676, "beta": 112.72}, "sites": [["K", "2e", 0.0611, 0.25, 0.203], ["Be", "2e", 0.764, 0.25, 0.5384], ["In", "2e", 0.3956, 0.25, 0.8235], ["F", "2e", 0.5449, 0.25, 0.5787], ["F", "2e", 0.9756, 0.25, 0.7514], ["F", "4f", 0.2258, 0.5253, 0.5989], ["F", "4f", 0.3274, 0.0024, 0.0403]], "relaxed_in": "r²SCAN", "starting_structure": "a guess, made by putting other elements into another crystal's structure, and relaxing or resizing it with learned potentials"}, "values": {"electron_mass_mₑ": 0.75, "electron_masses_by_direction_mₑ": {"along b": 0.58, "at 5° from the normal to the ab plane": 0.83, "at 5° from a": 0.92}, "electron_density_of_states_mass_mₑ": 0.74, "effective_density_of_conduction_states_at_300_K_per_cm3": 1.6e+19, "conduction_bottom_at": "Γ", "distance_to_the_next_conduction_band_eV": 2.11, "hole_mass_mₑ": 11, "hole_masses_by_direction_mₑ": {"at 15° from a": 9.3, "along b": 11, "at 15° from the normal to the ab plane": 13}, "hole_density_of_states_mass_mₑ": 11, "effective_density_of_valence_states_at_300_K_per_cm3": 9.4e+20, "valence_top_at": "zone-boundary point k = (0.5, 0, −0.5)", "distance_to_the_next_valence_band_eV": 0.0}, "ground_state": {"method": "r²SCAN", "program": "dft", "energy_above_hull_meV_per_atom": 0, "magnetic_order": "none"}, "run_times": {"this_property": ["r²SCAN single point with band energies, 5 runs (18 atoms, 40 k-points): from 7 s (bands at 191 k-points) to 25 s (bands at 301 k-points) on 16 vCPUs, summing to 73 s.", "BoltzTraP2, band interpolation and Boltzmann transport (18 atoms, 12 bands, 527 irreducible k-points): 8 s on 4 vCPUs (AMD EPYC).", "Together these used 20 vCPU-minutes."]}}